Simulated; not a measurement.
{"property": "local vibrational modes of a defect", "host": "4H-SiC", "formula": "SiC", "defect": "N on a site of C paired with O on a site of C", "symbol": "N_C–O_C", "charge": "+1", "space_group_of_the_host": "P6_3mc", "series": ["Local modes of N on a site of C paired with another defect, in 4H-SiC", "Local modes of N_C–O_C in 4H-SiC, by charge", "Local modes of N_C–O_C(+1) across hosts"], "method": "Every value is calculated by DFT, and not measured, in the plane-wave PAW program VASP 6.6.1, and is in the meta-GGA r²SCAN unless it's under another method's name. The cell has 96 sites, on the lattice of r²SCAN in our DFT code, with one mean-value k-point, a cutoff of 500 eV and the PAW files C_GW_new, N_GW_new, O_GW_new and Si. Its charge has a uniform background, and its forces no correction for that. Each run began with a rough one in PBEsol, from neutral atoms, whose mismatch in charge can set off a BRMIX warning there. The form and spin that it starts from were the lowest at this charge in HSE06, in a search of many sites, shapes and spins in our DFT code, on an earlier build, in which this charge is stable for some Fermi levels. That leaves out states whose carrier spreads into the host's bands. Such a search misses a lower form in about 4% of cases. r²SCAN relaxed that start, and moved each light atom (O#1 and N#2) by ±0.02 Å along three axes. The other force constants began as the perfect supercell's in r²SCAN, with guessed springs for new bonds. Those that a local mode needs were then calculated, by further moves along it, until at least 95% of it lay along calculated moves. That analysis is by our own code. To compare methods, the screened hybrid HSE06 and the GGAs PBEsol and RPBE were each set to relax the defect in that cell, and to move one light atom there along its stiffest axis. All keep that one lattice. Each method's own would change its values. There is no dispersion term, spin–orbit coupling, temperature or zero-point expansion of the lattice.", "lab_check": "For modes of heavier atoms, r²SCAN passed a check against 45 measured lines in semiconductors, with none in an oxide. It found no mode for one. Its harmonic values of the rest were 2.0% off on average and 9% at worst, and its changes between defects in one host were 8% off, with the right sign in 269 of the 270 that were over 3%. HSE06 was about 2% off, and PBEsol and RPBE 3 to 4% too low. Over both H and heavier atoms, 45 isotope shifts were 4.6% off. Most of the measured lines were read in abstracts, reviews and tables, and no mode in a gap of the host's bands was among them.", "known_error": "In 95 defects in oxides, nitrides and other crystals with wide gaps, a cell of about twice this size changed local modes by 0.5% on average and 2.6% at most, but for one that relaxed otherwise. A 2×2×2 k-mesh changed those of about 120 defects by 0.2% on average and 3% at most. Harder PAW files at 950 eV changed 115 defects' modes by 0.5% on average and 7% at most. Moving every atom changed three defects' by at most 0.2%. A mode near a band's edge can count as local in one cell and not in another, and one can be missed if it's weakly localised, above all in a gap, or if it lies mostly on a displaced neighbour. Under 1,000 cm⁻¹ HSE06's values, which come from its forces, are now and then rough. ", "definitions": "A local mode here lies outside the perfect crystal's phonon bands (over 1% above their top, or in a gap and 2.5% clear of them), and has at least 30% of its kinetic energy on the light atoms and their neighbours. The defect's other atoms may have modes of their own, which are given apart, and only where they were calculated and lie over 2% above the bands. The point group is that of the atoms within about 3 Å of the defect, to 0.05 Å. Modes that it makes degenerate are given as one, at their mean, since the cell's shape and its k-points can split them, and can lower the point group too. Wavenumbers are harmonic unless they're called anharmonic, and are for each element's commonest isotope. Whether a mode shows in infrared absorption or Raman scattering isn't calculated. A light atom's force constants and own wavenumbers are with every other atom held, along its three principal axes, and aren't lines of a spectrum. Its quartiles are those of the wavenumbers among which its kinetic energy along that axis is shared once all atoms move. Inside the host's bands these are rough, since they rest mostly on the perfect crystal's force constants, and are no sharp lines. A small v is a vacancy.", "structure_in_r²SCAN": {"shape": "One O lies 0.61 Å from a 4-fold site of C, with 3 Si at 1.78 to 1.84 Å. One N lies on a 4-fold site of C, with 3 Si at 1.81 to 1.82 Å. Those two atoms are 2.85 Å apart. Of the host's other atoms, these have drawn together: Si–Si from 3.08 to 2.41 Å.", "point_group": "C1", "atoms_Å": {"O#1": "0.000 0.000 0.000", "N#2": "1.163 2.593 0.212", "Si#3": "1.151 -1.039 0.877", "Si#4": "-0.416 -0.120 -1.737", "Si#5": "2.563 1.667 0.882", "Si#6": "1.060 2.553 -1.594", "Si#7": "1.015 4.276 0.885", "Si#8": "-0.994 1.152 1.032"}, "largest_force_left_eV/Å": 0.005}, "electrons_in_r²SCAN": {"net_spin_μB": 0, "least_gap_within_one_spin_at_the_k_point_eV": 2.36, "energies_of_other_net_spins_above_it_unrelaxed_eV": {"2 μB": 2.23}}, "top_of_the_host's_phonon_bands_in_r²SCAN": "956 cm⁻¹, from the force constants of a perfect cell of 160 sites. Those lack the long-range field of the longest longitudinal optical waves, which may lie higher, or in a gap. Without that field a gap among the optical bands can also close, and a mode in it then isn't listed.", "local_modes": "In r²SCAN none was found about O#1 and N#2, whose motion is shared among the host's own modes, or only weakly localised.", "light_atoms_in_r²SCAN": [{"atom": "O#1", "neighbours_Å": {"Si#3": 1.782, "Si#4": 1.79, "Si#8": 1.839}, "principal_axes": [{"axis": "0.51 -0.31 0.80", "force_constant_eV/Å²": 18.9, "own_wavenumber_cm⁻¹": 567, "quartiles_cm⁻¹": [520, 600, 610]}, {"axis": "0.73 -0.34 -0.60", "force_constant_eV/Å²": 17.3, "own_wavenumber_cm⁻¹": 543, "quartiles_cm⁻¹": [480, 570, 590]}, {"axis": "0.46 0.89 0.05", "force_constant_eV/Å²": 6.51, "own_wavenumber_cm⁻¹": 333, "quartiles_cm⁻¹": [240, 280, 370]}]}, {"atom": "N#2", "neighbours_Å": {"Si#5": 1.807, "Si#6": 1.81, "Si#7": 1.818}, "principal_axes": [{"axis": "-0.51 0.33 -0.80", "force_constant_eV/Å²": 25.4, "own_wavenumber_cm⁻¹": 702, "quartiles_cm⁻¹": [710, 730, 770]}, {"axis": "0.29 -0.81 -0.51", "force_constant_eV/Å²": 24.5, "own_wavenumber_cm⁻¹": 690, "quartiles_cm⁻¹": [720, 720, 720]}, {"axis": "0.81 0.49 -0.32", "force_constant_eV/Å²": 11.0, "own_wavenumber_cm⁻¹": 462, "quartiles_cm⁻¹": [360, 450, 530]}]}], "own_wavenumber_of_N#2_along_its_stiffest_axis": {"by_method_cm⁻¹": {"r²SCAN": 702, "HSE06": 711, "PBEsol": 679, "RPBE": 682}, "methods'_range_as_%_of_their_mean": 4.6}, "bonds_by_method_Å": {"mean from O#1 to Si#3, Si#4 and Si#8": {"r²SCAN": 1.804, "HSE06": 1.802, "PBEsol": 1.81, "RPBE": 1.814}, "mean from N#2 to Si#5, Si#6 and Si#7": {"r²SCAN": 1.812, "HSE06": 1.808, "PBEsol": 1.824, "RPBE": 1.825}}, "host_crystal": {"primitive_cell_Å": ["3.0779 0.0000 0.0000", "-1.5390 2.6655 0.0000", "0.0000 0.0000 10.0772"], "supercell_matrices": {"96 sites": [[4, 2, 0], [-2, 2, 0], [1, 2, 1]]}}, "run_times": ["r²SCAN relaxation, force constants and local modes, in VASP, in the small cell (96 atoms): 8,433 s on 16 vCPUs (AMD EPYC).", "HSE06 relaxation and displacements, in VASP, in the small cell (96 atoms): 878 s on 32 vCPUs (Intel Xeon).", "PBEsol relaxation and displacements, in VASP, in the small cell (96 atoms): 203 s on 16 vCPUs (AMD EPYC).", "RPBE relaxation and displacements, in VASP, in the small cell (96 atoms): 231 s on 16 vCPUs (AMD EPYC).", "r²SCAN single point at another spin, in VASP, in the small cell (96 atoms): 88 s on 16 vCPUs (AMD EPYC)."]}